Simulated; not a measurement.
{"material": "amorphous Si₆₇Al₃₃ oxynitride with 32% N", "family": "silicate, aluminate and oxynitride glasses", "design": {"Al": 33, "Mg": 0, "Sr": 0, "La": 0, "Y": 0, "Sc": 0, "Ta": 0, "Ti": 0, "nitrogen": 32}, "nominal_atomic_percent": {"Si": 25.95, "Al": 12.78, "O": 41.66, "N": 19.61}, "method": "One small cell of this glass, which a learned potential quenched from the melt. r²SCAN in the DFT code relaxed the atoms without spin, in a cell whose volume the potential had set, and HSE06 was run on the result. A gap lies between a cell's highest filled and lowest empty levels at Γ, so tail and defect states count. The formation energy is from the elements' crystals and O₂ and N₂ molecules, with no correction. The quench is many orders of magnitude faster than any real melt's, and the glass has no hydrogen or pores, so a deposited film may be denser or lighter. This composition may crystallise, unmix or lose nitrogen when it is really melted.", "check_against_measurements": "None of these values has been checked against measurements.", "atoms_in_the_cell": {"Al": 10, "N": 16, "O": 33, "Si": 21}, "shows_crystalline_order": false, "formation_energy_ev_per_atom": -2.263, "r2scan_gap_ev": 4.013, "hse06_gap_ev": 5.005, "relaxation": {"converged": true, "steps": 5, "energy_change_ev": -0.092, "largest_force_left_ev_per_angstrom": 0.053}, "structure_from_the_learned_potential": {"cubic_cell_side_angstrom": 9.971, "positions_angstrom": {"Al": [[1.4, 8.62, 1.234], [3.34, 4.287, 7.316], [0.721, 5.987, 6.193], [6.381, 4.027, 0.299], [8.828, 3.562, 6.09], [2.888, 6.037, 2.184], [1.928, 8.675, 8.334], [9.758, 0.134, 2.772], [7.064, 8.124, 6.096], [3.437, 3.838, 0.163]], "N": [[0.309, 1.999, 9.78], [8.065, 3.486, 0.841], [7.056, 4.172, 6.287], [8.281, 9.413, 5.832], [9.886, 4.784, 4.973], [7.392, 6.575, 4.855], [0.281, 4.875, 0.09], [4.291, 3.147, 6.301], [2.345, 7.729, 2.418], [8.938, 5.924, 2.511], [2.631, 9.86, 9.754], [6.577, 1.444, 6.75], [4.696, 7.883, 0.255], [3.216, 7.882, 5.171], [3.273, 7.459, 7.933], [4.504, 9.357, 3.708]], "O": [[5.02, 0.449, 1.49], [8.695, 2.077, 5.213], [6.169, 5.727, 0.715], [9.6, 8.493, 1.936], [4.362, 5.134, 8.533], [0.203, 3.518, 2.614], [8.633, 1.066, 1.904], [6.048, 2.958, 8.557], [5.519, 8.94, 6.194], [1.262, 0.38, 1.818], [0.099, 6.317, 7.742], [4.604, 6.721, 2.74], [2.436, 5.52, 6.346], [2.256, 3.652, 8.593], [8.624, 6.995, 0.026], [6.983, 7.877, 1.937], [6.636, 0.884, 3.983], [3.372, 0.699, 5.784], [7.718, 1.092, 9.399], [0.424, 9.825, 4.335], [1.067, 7.697, 9.663], [9.797, 3.56, 7.555], [3.118, 5.657, 0.495], [2.241, 4.956, 3.311], [4.917, 3.429, 0.878], [2.58, 2.549, 0.961], [0.898, 9.01, 6.955], [4.324, 2.04, 3.698], [5.23, 0.337, 8.898], [6.949, 6.862, 7.33], [0.021, 7.298, 5.101], [1.985, 2.842, 4.773], [4.918, 5.917, 6.028]], "Si": [[9.927, 9.0, 5.623], [3.582, 7.992, 3.471], [6.443, 1.292, 8.454], [8.657, 1.887, 0.536], [5.662, 7.054, 1.435], [6.583, 5.781, 6.163], [4.392, 9.64, 0.16], [0.01, 6.415, 9.322], [0.6, 3.51, 8.965], [8.9, 6.139, 4.26], [4.2, 9.322, 5.395], [3.489, 2.206, 5.101], [1.739, 1.285, 0.522], [1.136, 3.953, 3.893], [9.312, 4.452, 1.545], [7.556, 0.947, 5.393], [5.923, 3.04, 6.806], [5.214, 0.781, 3.111], [3.958, 6.599, 9.249], [3.588, 6.794, 6.381], [8.487, 7.335, 1.611]]}}, "structure_relaxed_by_dft": {"cubic_cell_side_angstrom": 9.971, "positions_angstrom": {"Al": [[1.389, 8.624, 1.237], [3.336, 4.286, 7.32], [0.7, 5.982, 6.202], [6.385, 4.027, 0.328], [8.809, 3.536, 6.09], [2.897, 6.027, 2.175], [1.959, 8.692, 8.324], [9.756, 0.159, 2.782], [7.066, 8.117, 6.128], [3.458, 3.803, 0.184]], "N": [[0.308, 2.01, 9.788], [8.075, 3.499, 0.83], [7.05, 4.179, 6.314], [8.292, 9.401, 5.82], [9.87, 4.772, 4.978], [7.417, 6.588, 4.899], [0.299, 4.89, 0.084], [4.286, 3.151, 6.297], [2.321, 7.709, 2.411], [8.94, 5.928, 2.506], [2.643, 9.87, 9.753], [6.598, 1.453, 6.736], [4.703, 7.874, 0.265], [3.212, 7.886, 5.166], [3.293, 7.453, 7.932], [4.462, 9.373, 3.696]], "O": [[5.033, 0.466, 1.471], [8.672, 2.073, 5.171], [6.18, 5.731, 0.729], [9.574, 8.504, 1.953], [4.382, 5.129, 8.526], [0.211, 3.529, 2.616], [8.629, 1.081, 1.905], [6.028, 2.944, 8.552], [5.512, 8.928, 6.178], [1.247, 0.375, 1.797], [0.071, 6.334, 7.743], [4.6, 6.719, 2.754], [2.42, 5.522, 6.358], [2.27, 3.641, 8.611], [8.623, 7.0, 0.037], [6.974, 7.882, 1.959], [6.625, 0.861, 3.961], [3.39, 0.708, 5.79], [7.72, 1.11, 9.398], [0.455, 9.826, 4.334], [1.068, 7.721, 9.657], [9.805, 3.563, 7.547], [3.146, 5.636, 0.491], [2.244, 4.965, 3.321], [4.936, 3.416, 0.91], [2.586, 2.536, 0.991], [0.913, 9.006, 6.944], [4.326, 2.039, 3.694], [5.249, 0.303, 8.881], [6.884, 6.857, 7.352], [0.03, 7.29, 5.091], [1.978, 2.839, 4.763], [4.905, 5.919, 6.005]], "Si": [[9.938, 8.996, 5.614], [3.562, 8.0, 3.46], [6.445, 1.292, 8.441], [8.656, 1.895, 0.53], [5.667, 7.048, 1.452], [6.569, 5.783, 6.168], [4.403, 9.637, 0.152], [0.012, 6.433, 9.324], [0.606, 3.513, 8.955], [8.89, 6.127, 4.259], [4.196, 9.324, 5.387], [3.492, 2.208, 5.092], [1.74, 1.294, 0.523], [1.133, 3.965, 3.9], [9.323, 4.462, 1.544], [7.549, 0.926, 5.374], [5.923, 3.037, 6.811], [5.204, 0.774, 3.097], [3.98, 6.591, 9.246], [3.585, 6.791, 6.367], [8.472, 7.345, 1.614]]}}, "run_times": ["a learned potential's quench at 7 K/ps in LAMMPS, 4 melts to a run, 4 runs (400 to 403 atoms): 4,763 to 5,131 s each on 4 vCPUs (AMD EPYC).", "a learned potential's quench of 6 small cells in LAMMPS (80 atoms): 261 s on 4 vCPUs (AMD EPYC).", "r²SCAN relaxation, 6 runs (80 atoms): 17 to 33 s each on 16 vCPUs (AMD EPYC, Intel Xeon).", "r²SCAN single point, 6 runs (80 atoms): 5 to 10 s each on 16 vCPUs (AMD EPYC).", "HSE06 single point, 6 runs (80 atoms): 11 to 16 s each on 16 vCPUs (AMD EPYC)."]}